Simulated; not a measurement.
{"formula": "Li2MgPd2In2", "space_group": "R-3m", "property": "Bader charges", "method": {"name": "r²SCAN, with Bader's analysis of the density", "program": "our DFT code", "known_error": "In our tests on over 100 crystals, our DFT code's and VASP's mean charges of an element differed by 0.01 e in the median, and by about 0.3 e at most, in perchlorates, where our DFT code's match a calculation with all the electrons."}, "notes": ["A Bader charge is not an oxidation state: in a salt it's usually smaller, and in an alloy it also counts how the atoms share the space.", "Our own script averages the atoms' charges, and gives any maximum of the density on a bond between two like atoms of a non-metal or metalloid to those atoms.", "Electrons between the atoms, as in an electride, count as an atom's unless the density has a maximum there."], "structure": {"cell": {"a": 4.533, "c": 20.068}, "sites": [["Li", "6c", 0, 0, 0.1489], ["Mg", "3a", 0, 0, 0], ["Pd", "6c", 0, 0, 0.2854], ["In", "6c", 0, 0, 0.4236]], "relaxed_in": "r²SCAN", "starting_structure": "a guess, made by putting other elements into another crystal's structure, and relaxing or resizing it with learned potentials"}, "values": {"mean_charges_e": {"Li": 0.85, "Mg": 1.58, "Pd": -1.37, "In": -0.28}, "mean_basin_volumes_Å3": {"Li": 3.8, "Mg": 6.1, "Pd": 26.4, "In": 26.3}}, "ground_state": {"method": "r²SCAN", "program": "our DFT code", "energy_above_hull_meV_per_atom": 0, "magnetic_order": "none"}, "run_times": {"this_property": ["Our DFT code, r²SCAN single point with Bader charges (7 atoms, 864 k-points): 34 s on 4 vCPUs (Intel Xeon)."]}}